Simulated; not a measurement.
{"property": "nucleation of a metal on a surface: a small cluster, flat against heaped", "metal": "Bi", "atoms": 3, "substrate": "hydroxylated monoclinic HfO₂(-111), with 2.3 terminal OH and 2.3 bridging OH per nm²", "series": ["Bi clusters on hydroxylated monoclinic HfO₂(-111), with 2.3 terminal OH and 2.3 bridging OH per nm², by the number of atoms", "Clusters of 3 atoms on hydroxylated monoclinic HfO₂(-111), with 2.3 terminal OH and 2.3 bridging OH per nm², by the metal", "Clusters of 3 Bi atoms, by the substrate"], "slab": "The slab was cut from the bulk crystal, with 3 trilayers, of which the lowest is held. Water was split on it, at places that were sought with the learned potential PET-MAD and ranked in r²SCAN+rVV10. Its back has the same ending, which is held too. Its cell has 126 atoms. A terminal OH can lean over to bridge two Hf at almost no change of energy, so an adsorbate can move it. On the like face of ZrO₂ every OH is bridging.", "method": "Plane-wave PAW DFT, with a dipole correction, a 2×2 k-mesh and 0.03 eV of Gaussian smearing, from which the energies are extrapolated to none. r²SCAN+rVV10 (cutoff 570 eV) chose the structures. PBEsol (510 eV) and rev-vdW-DF2 (510 eV) relaxed those again wherever they give a value, with no wider search. All are on r²SCAN+rVV10's lattice. In the DFT code each final energy had a search for lower electronic states with collinear spins, which doesn't try every magnetic order. There is no spin–orbit, zero-point or thermal term, and no vibrations were calculated. The free atom is in each method's lowest state, which needn't be the real atom's.", "search": "The learned potentials PET-MAD-S v1.6.0 and PET-OMat-S v1.0.0 (with D3) and a third one relaxed 410 random, grown and altered starts, and any that split or came within 4.3 Å of its periodic image was dropped. r²SCAN+rVV10 at 450 eV on a 1×1 k-mesh shifted off Γ began to relax 18 of their low structures, and went on with 8, of which 3 had the full settings. A potential also chose some of the relaxations' steps, but every structure here ends on DFT's own forces (at most 0.06 eV/Å, or 0.08 in the other relaxed methods).", "definitions": "A cluster is heaped if an atom sits on top of others, or stands over 1.2 Å above one and clearly further from the slab, so an upright one counts. Any other is called flat, and can be tilted, puckered or even three-dimensional. Either may be a saddle. One under which a bond of the slab has parted counts apart, as reacted. Reactions, alloying and defects weren't searched for. But for their difference, the energies are of the lower of flat and heaped, and a positive binding is a gain.", "known_errors": "This method missed our own marks against measurements. In r²SCAN+rVV10, dimers' binding on metals had a median error of 47% (0.09 eV; always guessing the measured median gives 34%), too strong in 6 of 14, with the right sign in 10 of 11 changes over 0.1 eV. Lone atoms' binding, nearly all on metals, had a median error of 26% (0.53 eV; always guessing the measured median gives 15%), too strong in 21 of 26, with the right sign in 48 of 62 changes over 0.1 eV. Whether the flat cluster of six is the lower gave the observed wetting in 50 of 59 pairs, and wrongly said 'wets' in 9 and 'does not wet' in 0, while guessing that metals alone are wetted gets 50. No nitride, silica or passivated face was among these. A search of twice the effort from another seed, on 25 random pairs of this sort, ended over 0.1 eV lower for 8 of 129 structures and as much higher for 1 (by at most 1.2 eV, or 11% of that one's binding against free atoms). It found 6 forms that the first hadn't, and missed 3. With a denser mesh (and a metal one layer thicker) or a wider sheet, the binding per atom of 12 clusters of four against free atoms moved by at most 0.09 eV (2%). Heaped less flat moved by at most 0.11 eV (10% of its mean size), but for one case whose new search missed the lowest heap, by 2.0 eV.", "energies_eV": {"heaped less flat, for the whole cluster (positive if flat is lower)": {"r²SCAN+rVV10": -0.02, "PBEsol": -0.02, "rev-vdW-DF2": -0.03}, "binding per atom, against lone adatoms": {"r²SCAN+rVV10": 1.21, "PBEsol": 1.42, "rev-vdW-DF2": 1.29}, "binding of the last atom, against a lone adatom": {"r²SCAN+rVV10": 1.6, "PBEsol": 1.86, "rev-vdW-DF2": 1.66}, "binding per atom, against free atoms": {"r²SCAN+rVV10": 1.88, "PBEsol": 2.14, "rev-vdW-DF2": 2.09}}, "agreement_on_the_sign": {"heaped less flat, for the whole cluster (positive if flat is lower)": "too close to tell, as a value is within 0.05 eV of zero", "binding per atom, against lone adatoms": "all 3 methods agree"}, "structures_in_r²SCAN+rVV10": {"surface_cell_ang": [[11.87, 0.0], [-4.94, 11.03]], "flat": {"shape": "planar", "raised_atoms": 0, "distances_between_neighbours_ang": [2.89, 2.92, 2.93], "each_atom's_nearest_in_the_slab_ang": ["O 2.34", "O 3.35", "H 2.84"], "heights_over_the_clean_slab's_highest_atom_but_H_ang": [2.24, 1.77, 1.65], "largest_move_of_a_slab_atom_but_H_ang": 0.26, "bader_charge_e": 0.15, "atoms'_Hirshfeld_moments_muB": [-0.1, 0.4, 0.4], "moment_of_the_cell_muB": 1.0, "highest_filled_and_lowest_empty_level_on_the_mesh_from_the_vacuum_eV": [-4.63, -3.59], "binding_within_the_cluster_lifted_off_and_frozen_eV": 4.35, "binding_of_that_frozen_cluster_to_the_slab_eV": 1.29, "distance_to_its_periodic_image_ang": 9.3, "atoms_from_its_middle_ang": ["Bi 1.63 -0.18 0.35", "Bi -1.01 -1.36 -0.11", "Bi -0.62 1.54 -0.24"], "nearest_slab_atoms_ang": ["O 2.59 -0.36 -1.77", "H 3.54 -0.44 -1.60", "H -2.55 3.34 -1.29", "H 1.65 -2.14 -2.04", "O -1.71 -0.09 -3.14"]}, "heaped": {"shape": "planar", "raised_atoms": 1, "distances_between_neighbours_ang": [2.92, 2.95, 2.95], "each_atom's_nearest_in_the_slab_ang": ["O 2.28", "H 3.09", "O 3.10, H 3.21, Hf 3.29"], "heights_over_the_clean_slab's_highest_atom_but_H_ang": [1.72, 3.21, 1.57], "largest_move_of_a_slab_atom_but_H_ang": 0.57, "bader_charge_e": 0.13, "atoms'_Hirshfeld_moments_muB": [-0.1, 0.6, 0.3], "moment_of_the_cell_muB": 1.0, "highest_filled_and_lowest_empty_level_on_the_mesh_from_the_vacuum_eV": [-4.55, -3.45], "binding_within_the_cluster_lifted_off_and_frozen_eV": 4.34, "binding_of_that_frozen_cluster_to_the_slab_eV": 1.31, "distance_to_its_periodic_image_ang": 9.7, "atoms_from_its_middle_ang": ["Bi 0.67 1.51 -0.44", "Bi 0.84 -1.03 1.04", "Bi -1.51 -0.48 -0.60"], "nearest_slab_atoms_ang": ["O 2.19 0.92 -2.04", "H 3.03 0.66 -1.63", "H 1.02 -1.94 -1.91", "O -2.04 0.75 -3.39", "Hf -0.94 -1.14 -3.76"]}}, "lone_adatom": {"binding_against_the_free_atom_eV": {"r²SCAN+rVV10": 0.67, "PBEsol": 0.73, "rev-vdW-DF2": 0.81}, "in_r²SCAN+rVV10": {"each_atom's_nearest_in_the_slab_ang": ["O 2.27"], "heights_over_the_clean_slab's_highest_atom_but_H_ang": [1.2], "largest_move_of_a_slab_atom_but_H_ang": 0.41, "bader_charge_e": 0.11, "atoms'_Hirshfeld_moments_muB": [0.9], "moment_of_the_cell_muB": 1.0, "highest_filled_and_lowest_empty_level_on_the_mesh_from_the_vacuum_eV": [-4.52, -3.11]}}, "free_atom's_unpaired_electrons": {"r²SCAN+rVV10": 3.0, "PBEsol": 3.0, "rev-vdW-DF2": 3.0, "HSE06+D3(BJ)": 3.0}, "clean_slab_in_r²SCAN+rVV10": {"band_edges_from_the_vacuum_on_a_2x2_mesh_through_Gamma_eV": [-7.01, -2.15]}, "other_runs": "Those of the lone adatom, the clean slab and the other references are in this pair's record of two atoms, and each smaller cluster's in its own.", "run_times": ["relaxations with a learned potential, and not DFT, 4 runs (129 atoms): 1 to 15 s each on one shared H100.", "search for a cluster's structures on the learned potential PET-MAD-S v1.6.0 (129 atoms): 1,331 s on 8 vCPUs (AMD EPYC).", "search for a cluster's structures on the learned potential PET-OMat-S v1.0.0 (129 atoms): 1,001 s on 8 vCPUs (AMD EPYC).", "r²SCAN+rVV10 points of a first look at a cluster, in the DFT code, 9 runs (129 atoms): 13 to 17 s each on one H100.", "r²SCAN+rVV10 points of a first look at a cluster (first steps chosen on PET-MAD-S v1.6.0, corrected to them), in the DFT code, 4 runs (129 atoms): 23 to 45 s each on one H100.", "r²SCAN+rVV10 points of a first look at a cluster (first steps chosen on PET-OMat-S v1.0.0, corrected to them), in the DFT code, 5 runs (129 atoms): 22 to 33 s each on one H100.", "r²SCAN+rVV10 points that relax a cluster, in the DFT code, 6 runs (129 atoms): 14 to 34 s each on one H100.", "r²SCAN+rVV10 points that relax a cluster (first steps chosen on PET-MAD-S v1.6.0, corrected to them), in the DFT code, 2 runs (129 atoms): 40 to 44 s each on one H100.", "r²SCAN+rVV10 points that relax a cluster, with the search for lower states (first steps chosen on PET-MAD-S v1.6.0, corrected to them), in the DFT code (129 atoms): 53 s on one H100.", "r²SCAN+rVV10 points that relax a cluster, with the search for lower states, in the DFT code, 2 runs (129 atoms): 37 to 49 s each on one H100.", "PBEsol points that relax a cluster, with the search for lower states (first steps chosen on PET-MAD-S v1.6.0, corrected to them), in the DFT code (129 atoms): 36 s on one H100.", "rev-vdW-DF2 points that relax a cluster, with the search for lower states (first steps chosen on PET-MAD-S v1.6.0, corrected to them), in the DFT code (129 atoms): 48 s on one H100.", "r²SCAN+rVV10 single points of a cluster lifted off its slab, with the search for lower states, in the DFT code, 2 runs (3 atoms): 11 to 12 s each on one H100.", "PBEsol points that relax a cluster, with the search for lower states, in the DFT code (129 atoms): 37 s on one H100.", "rev-vdW-DF2 points that relax a cluster, with the search for lower states, in the DFT code (129 atoms): 34 s on one H100."]}